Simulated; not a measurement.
{"material": "C2/c Li₃TaO₄(001) on F-43m NbRuSb(100)", "family": "junctions of semiconductors and insulators", "design": {"substrate": "NbRuSb", "film": "Li3TaO4", "fit": 1}, "method": "One abrupt interface between two stoichiometric slabs in vacuum, at 0 K, with the film strained to the substrate. Indices are on the axes of each space group's standard setting. Each crystal was relaxed beforehand in r²SCAN+rVV10 in VASP. The learned potential PET-MAD ranked its faces and endings, and with D3 chose the arrangement, and but for magnetic metals and some other magnets set the film's thinning and inner displacements and each slab's far face, which DFT holds as they are. r²SCAN+rVV10 in our DFT code (PAW, 480 eV, dipole correction) relaxed up to 6 Å on each side of the interface, and the same atoms of each slab alone, for up to three pairs of endings. The values are those of the pair with the highest work of separation less the cost of its two cuts, which is the potential's less what the bare slabs gain in DFT. Band edges are those of the unstrained bulk crystals in HSE06, plus any spin–orbit shift from r²SCAN in VASP, lined up by the atoms' potentials in each slab's middle, and followed to the interface along any field there.", "check_against_measurements": {"summary": "The valence offsets were compared with published measurements on 103 pairs, whatever face was measured, and the conduction offsets on 40, many of them derived from measured gaps. They were 0.91 and 0.93 eV off (root mean square). Half of the valence offsets were within 0.38 eV, but 19 missed by over 1 eV, and the worst by 3.9 eV. Sorted afterwards, those with a face that is said to be made neutral by a partly filled plane, or with a warning of a field, did no better than predicting no change, and those with a gap of over 6 eV were about 1.2 eV off. The work and the dipole are unchecked. About a fifth of the library was added after this comparison: most of its magnets, ordered alloys and semimetals, every crystal of over 24 atoms, and those with Pr, Nd or a noble gas.", "properties": {"valence offset": {"bar": "missed, with a mean error in a change of 0.92 eV, against a bar of 0.35 and 1.76 for predicting no change", "least_change_taken_as_resolved": "0.95 eV"}, "conduction offset": {"bar": "missed, with a mean error in a change of 0.70 eV, against a bar of 0.35 and 1.42 for predicting no change", "least_change_taken_as_resolved": "0.95 eV"}}}, "known_limit": "Our DFT code often warns that a k-mesh, which is shifted off Γ, lacks the crystal's symmetry. For 107 bulk crystals with that warning, the HSE06 gaps were within 0.1 eV of VASP's. Its effect on the slabs is untested.", "warnings": ["Only those faces of Li₃TaO₄ that have small cells were tried, so it may have one of lower energy.", "Nothing tests how far the two crystals would react in time, or whether this interface could be grown. Other faces, endings or oxygen contents can give very different values."], "caution": "Some of these results are doubtful; see the notes after them.", "substrate": {"formula": "NbRuSb", "space_group": "F-43m", "lattice_lengths_A": [6.15, 6.15, 6.15], "face": "(100)", "cells_in_the_ending": 2, "outer_planes_before_relaxing": "Ru, Nb₂Sb₂ at 1.5 Å", "on_the_relaxed_bare_face": "each element's outermost atom lies at a depth of 0.0 Å for Ru, 1.0 Å for Sb and 1.3 Å for Nb", "hse06_gap_eV": 0.99, "r2scan_rvv10_gap_without_spin_orbit_coupling_eV": 0.56, "spin_orbit_coupling_included": true, "bare_ionisation_energy_eV": 4.56, "bare_electron_affinity_eV": 3.56}, "film": {"formula": "Li3TaO4", "space_group": "C2/c", "lattice_lengths_A": [8.431, 8.459, 9.246], "face": "(001)", "cells_in_the_ending": 1, "outer_planes_before_relaxing": "Li₃TaO₄, Li₃TaO₄ at 2.2 Å", "on_the_relaxed_bare_face": "each element's outermost atom lies at a depth of 0.0 Å for O, 0.1 Å for Li and 0.4 Å for Ta", "note": "The lattice lengths are the unstrained crystal's, and the bare levels the strained film's.", "hse06_gap_eV": 6.16, "r2scan_rvv10_gap_without_spin_orbit_coupling_eV": 5.12, "spin_orbit_coupling_included": true, "bare_ionisation_energy_eV": 7.57, "bare_electron_affinity_eV": 1.42}, "fit": "1 cell of Li₃TaO₄(001) on 2 of NbRuSb(100), with [110] along [001], in 37.8 Å² and 128 atoms; the film is strained by +3.2% and +2.8% in the plane and −2.2% along its normal", "values": {"valence_offset_eV": -2.84, "conduction_offset_eV": 2.32, "work_of_separation_J_per_m2": 1.11, "shortest_distance_across_A": 2.06, "interface_dipole_eV": 0.17, "alignment": "straddling (type I), with the lower conduction edge in NbRuSb and the higher valence edge in NbRuSb"}, "standard_errors": {"valence_offset_eV": 0.05, "conduction_offset_eV": 0.05, "interface_dipole_eV": 0.04}, "definitions": {"valence_offset_eV": "The film's valence edge less the substrate's.", "conduction_offset_eV": "The film's conduction edge less the substrate's.", "work_of_separation_J_per_m2": "The energy to part the interface into two relaxed slabs, with the film still strained.", "shortest_distance_across_A": "The shortest distance between an atom of the substrate and one of the film.", "interface_dipole_eV": "How far joining raises the film's levels against the substrate's, from where a common vacuum level puts them.", "standard_errors": "Rough allowances for tied endings, a field in a slab, charge in r²SCAN's bands or a semimetal's gap on the k-mesh. They aren't statistical, and leave out the method's own error."}, "search": ["the learned potential PET-MAD, with D3's dispersion, relaxed 32 placings of 2 pairs of endings, and has a work of separation of 1.12 J/m² for this one", "NbRuSb(100) is made neutral by a partly filled outer plane, and ends, before relaxing and in 2 cells of its face, in Ru, Nb₂Sb₂ at 1.5 Å", "Li₃TaO₄ ends, before relaxing and in one cell of its face, in Li₃TaO₄, Li₃TaO₄ at 2.2 Å"], "other_endings": ["in the same DFT with Li₃TaO₄ ending in Li₃TaO₄, Li₃TaO₄ at 2.1 Å, which ranks 0.01 J/m² behind: valence offset −2.95 eV, conduction offset +2.22 eV, dipole +0.10 eV and work of separation 1.11 J/m², with a bare ionisation energy of 7.60 eV for Li₃TaO₄ and O–Ru nearest across (its joined cell's furthest atom, of Ru, moved 0.29 Å; less sure, for next to no gap in the joined cell and states deep in a bare slab's gap)", "another pair of endings ties with the first, in this ranking or in the potential's alone, so its values could have come first"], "bonding": "shortest distance across 2.06 Å (O–Ru, the film's atom first); contacts within 1.17 times their covalent radii and 0.7 Å of both atoms' shortest: O–Ru 2.6 per nm² at 2.06 Å, Ta–Sb 2.6 per nm² at 3.42 Å", "structure": {"cell_A": [[4.349, 4.349, 0.0], [-4.349, 4.349, 0.0], [0.0, 0.0, 57.6]], "symbols": "Ru Nb Sb Nb Sb Ru Ru Nb Sb Nb Sb Ru Ru Nb Sb Nb Sb Ru Ru Nb Sb Nb Sb Ru Ru Nb Sb Nb Sb Ru Ru Nb Sb Nb Sb Ru Ru Nb Sb Nb Sb Ru Ru Nb Sb Nb Sb Ru Li O O Li Ta O Li O O Li O Ta Li O O Li Li O O Li Ta O Li O O Li O Ta Li O O Li Li O O Li Ta O Li O O Li O Ta Li O O Li Li O O Li Ta O Li O O Li O Ta Li O O Li Li O O Li Ta O Li O O Li O Ta Li O O Li", "substrate_atoms": 48, "positions_from_the_learned_potential_A": [[2.18, 4.36, 6.59], [2.18, 2.33, 7.9], [-0.25, 4.35, 7.61], [2.17, 6.37, 7.9], [-4.1, 4.35, 7.62], [0.0, 2.18, 9.33], [0.0, 6.53, 9.33], [-4.33, 4.35, 10.83], [2.18, 6.52, 10.88], [-0.01, 4.35, 10.83], [2.18, 2.18, 10.88], [2.17, 4.35, 12.38], [-2.17, 4.35, 12.38], [2.17, 2.17, 13.92], [0.0, 4.35, 13.92], [2.17, 6.52, 13.92], [0.0, 0.0, 13.92], [-0.0, 2.17, 15.45], [-0.0, 6.52, 15.45], [0.0, 0.0, 16.99], [2.17, 6.52, 16.99], [0.0, 4.35, 16.99], [2.17, 2.17, 16.99], [2.17, 4.35, 18.53], [-2.17, 4.35, 18.53], [2.17, 2.17, 20.07], [0.0, 4.35, 20.07], [-2.17, 2.17, 20.07], [0.0, 0.0, 20.07], [0.0, 2.17, 21.6], [0.0, 6.52, 21.6], [0.0, 0.0, 23.14], [2.17, 6.52, 23.14], [0.0, 4.35, 23.14], [2.17, 2.17, 23.14], [2.17, 4.35, 24.68], [-2.17, 4.35, 24.68], [2.17, 2.18, 26.23], [-0.01, 4.35, 26.19], [2.17, 6.51, 26.23], [-4.34, 4.35, 26.18], [0.0, 2.16, 27.74], [-0.01, 6.53, 27.74], [-4.2, 4.35, 29.16], [2.17, 6.33, 29.41], [-0.16, 4.35, 29.17], [2.17, 2.4, 29.42], [-2.14, 4.32, 30.58], [1.89, 4.82, 50.84], [-0.02, 5.23, 50.99], [-4.09, 4.57, 51.01], [0.44, 2.15, 50.79], [-0.16, 7.1, 50.61], [2.31, 2.83, 50.68], [-2.0, 4.62, 50.81], [-2.26, 2.59, 50.65], [0.17, 7.06, 48.75], [0.08, 4.77, 48.86], [-0.03, 2.55, 48.83], [-1.91, 2.47, 48.77], [1.95, 2.93, 48.72], [2.16, 4.95, 48.66], [-2.06, 4.61, 48.69], [0.17, 0.46, 48.65], [0.1, 6.97, 46.78], [-2.11, 2.81, 46.8], [2.23, 2.48, 46.8], [1.99, 4.59, 46.73], [-1.94, 4.94, 46.73], [-0.06, 4.82, 46.66], [0.14, 2.65, 46.64], [0.25, 0.47, 46.66], [-2.26, 4.78, 44.79], [-2.14, 2.58, 44.81], [2.39, 4.81, 44.79], [-0.06, 0.3, 44.73], [0.32, 5.03, 44.72], [0.07, 7.11, 44.66], [0.1, 2.45, 44.66], [2.24, 2.63, 44.63], [-2.1, 4.8, 42.8], [0.08, 0.63, 42.78], [0.11, 4.66, 42.77], [0.31, 6.76, 42.71], [-0.06, 2.77, 42.71], [-1.96, 2.67, 42.65], [2.2, 4.85, 42.63], [2.09, 2.63, 42.64], [0.25, 2.62, 40.77], [0.14, 0.41, 40.78], [-0.05, 6.93, 40.76], [2.41, 2.48, 40.7], [-2.32, 2.86, 40.69], [-2.11, 4.93, 40.64], [2.26, 4.62, 40.63], [0.1, 4.8, 40.61], [0.1, 2.62, 38.78], [2.25, 2.79, 38.75], [-2.07, 2.49, 38.75], [-2.32, 4.59, 38.69], [2.4, 4.95, 38.68], [-0.05, 0.44, 38.62], [0.14, 7.03, 38.6], [0.26, 4.81, 38.62], [2.08, 4.78, 36.74], [2.2, 2.59, 36.77], [-1.95, 4.78, 36.75], [-0.06, 4.65, 36.69], [0.34, 0.67, 36.68], [0.1, 2.76, 36.61], [0.1, 6.79, 36.61], [-2.11, 2.63, 36.62], [2.21, 4.78, 34.74], [0.07, 4.98, 34.73], [0.13, 0.3, 34.74], [0.35, 2.38, 34.69], [-0.09, 7.11, 34.65], [2.38, 2.65, 34.59], [-2.12, 4.81, 34.6], [-2.22, 2.63, 34.61], [0.26, 6.94, 32.75], [0.03, 4.82, 32.77], [-0.04, 2.55, 32.74], [-1.93, 2.45, 32.71], [1.96, 2.96, 32.62], [2.22, 4.94, 32.61], [-2.07, 4.56, 32.57], [0.25, 0.52, 32.73]], "relaxed_positions_A": [[2.18, 4.36, 6.59], [2.18, 2.33, 7.9], [-0.25, 4.35, 7.61], [2.17, 6.37, 7.9], [-4.1, 4.35, 7.62], [0.0, 2.18, 9.33], [0.0, 6.53, 9.33], [-4.33, 4.35, 10.83], [2.18, 6.52, 10.88], [-0.01, 4.35, 10.83], [2.18, 2.18, 10.88], [2.17, 4.35, 12.38], [-2.17, 4.35, 12.38], [2.17, 2.17, 13.92], [0.0, 4.35, 13.92], [2.17, 6.52, 13.92], [0.0, 0.0, 13.92], [0.0, 2.17, 15.45], [0.0, 6.52, 15.45], [0.0, 0.0, 16.99], [2.17, 6.52, 16.99], [0.0, 4.35, 16.99], [2.17, 2.17, 16.99], [2.17, 4.35, 18.53], [-2.17, 4.35, 18.53], [2.17, 2.17, 20.07], [0.0, 4.35, 20.07], [-2.17, 2.17, 20.07], [0.0, 0.0, 20.07], [0.0, 2.17, 21.6], [0.0, 6.52, 21.6], [0.0, 0.0, 23.14], [2.17, 6.52, 23.14], [0.0, 4.35, 23.14], [2.17, 2.17, 23.14], [2.17, 4.35, 24.68], [-2.17, 4.35, 24.68], [2.17, 2.17, 26.24], [0.0, 4.34, 26.19], [2.17, 6.51, 26.23], [-4.35, 4.34, 26.19], [0.0, 2.15, 27.73], [-0.01, 6.52, 27.73], [-4.23, 4.32, 29.21], [2.17, 6.29, 29.36], [-0.12, 4.33, 29.21], [2.17, 2.37, 29.41], [-2.14, 4.28, 30.56], [1.9, 4.84, 50.88], [-0.01, 5.26, 51.03], [-4.08, 4.6, 51.05], [0.45, 2.17, 50.83], [-0.15, 7.12, 50.65], [2.31, 2.85, 50.72], [-1.99, 4.65, 50.85], [-2.25, 2.62, 50.69], [0.18, 7.08, 48.8], [0.09, 4.8, 48.9], [-0.02, 2.58, 48.87], [-1.9, 2.5, 48.81], [1.96, 2.96, 48.76], [2.17, 4.98, 48.7], [-2.05, 4.64, 48.73], [0.18, 0.49, 48.69], [0.11, 7.0, 46.82], [-2.1, 2.84, 46.84], [2.24, 2.51, 46.84], [2.0, 4.62, 46.77], [-1.93, 4.97, 46.78], [-0.05, 4.85, 46.7], [0.15, 2.68, 46.68], [0.26, 0.5, 46.71], [-2.25, 4.81, 44.83], [-2.13, 2.61, 44.85], [2.4, 4.84, 44.83], [-0.05, 0.33, 44.77], [0.33, 5.06, 44.76], [0.08, 7.14, 44.7], [0.11, 2.48, 44.7], [2.25, 2.66, 44.67], [-2.09, 4.83, 42.84], [0.09, 0.65, 42.82], [0.12, 4.69, 42.82], [0.32, 6.78, 42.76], [-0.05, 2.8, 42.75], [-1.95, 2.69, 42.7], [2.21, 4.87, 42.67], [2.1, 2.66, 42.69], [0.26, 2.64, 40.81], [0.15, 0.44, 40.82], [-0.04, 6.96, 40.8], [2.42, 2.5, 40.74], [-2.31, 2.89, 40.74], [-2.1, 4.96, 40.68], [2.27, 4.65, 40.67], [0.11, 4.83, 40.65], [0.11, 2.65, 38.82], [2.26, 2.82, 38.8], [-2.06, 2.51, 38.79], [-2.32, 4.61, 38.73], [2.41, 4.97, 38.72], [-0.04, 0.47, 38.66], [0.15, 7.05, 38.64], [0.27, 4.84, 38.66], [2.1, 4.81, 36.78], [2.23, 2.62, 36.8], [-1.94, 4.81, 36.79], [-0.05, 4.68, 36.72], [0.34, 0.7, 36.72], [0.11, 2.79, 36.65], [0.11, 6.82, 36.64], [-2.1, 2.65, 36.64], [2.24, 4.83, 34.77], [0.08, 5.0, 34.77], [0.13, 0.34, 34.77], [0.36, 2.42, 34.72], [-0.07, 7.14, 34.68], [2.4, 2.68, 34.63], [-2.1, 4.83, 34.63], [-2.23, 2.66, 34.64], [0.26, 6.97, 32.78], [0.05, 4.86, 32.82], [-0.02, 2.58, 32.76], [-1.91, 2.51, 32.73], [2.01, 2.97, 32.65], [2.23, 4.97, 32.62], [-2.07, 4.57, 32.6], [0.26, 0.55, 32.77]], "largest_force_eV_per_A": 0.024}, "notes_on_the_results": {"warnings": ["Alone, the slab of NbRuSb has states deep in its gap, as a face that isn't fully reconstructed does. Its bare levels, the dipole and the work may therefore be far from a real surface's, and so may the line-up where the crystals hardly bond.", "The joined cell has next to no gap in r²SCAN, so the offsets depend on how the states there are filled."]}, "run_times": ["structure search with the learned potential PET-MAD and D3 (128 atoms): 359 s on 16 vCPUs (AMD EPYC).", "r²SCAN+rVV10 potentials and edges of a bulk crystal in our DFT code, 2 runs (3 to 32 atoms): 7 to 25 s each on 16 vCPUs (AMD EPYC, Intel Xeon).", "HSE06 band edges of a bulk crystal in our DFT code (3 atoms): 9 s on 16 vCPUs (AMD EPYC).", "HSE06 band edges of a bulk crystal in our DFT code (32 atoms): 13 s on 60 vCPUs (AMD EPYC).", "r²SCAN+rVV10 relaxation of a slab in our DFT code, 5 runs (48 to 128 atoms): 53 to 1,647 s each on 16 vCPUs (AMD EPYC, Intel Xeon).", "r²SCAN+rVV10 single point of a slab in our DFT code, 5 runs (48 to 128 atoms): 31 to 280 s each on 16 vCPUs (AMD EPYC, Intel Xeon)."]}